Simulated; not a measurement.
{"material": "Fm-3m GeTe(100) on F-43m SiGe(110)", "family": "junctions of semiconductors and insulators", "design": {"substrate": "SiGe", "film": "GeTe Fm-3m", "fit": 1}, "method": "One abrupt interface between two stoichiometric slabs in vacuum, at 0 K, with the film strained to the substrate. Indices are on the axes of each space group's standard setting. Each crystal was relaxed beforehand in r²SCAN+rVV10 in VASP. The learned potential PET-MAD ranked its faces and endings, and with D3 chose the arrangement, and but for magnetic metals and some other magnets set the film's thinning and inner displacements and each slab's far face, which DFT holds as they are. r²SCAN+rVV10 in our DFT code (PAW, 480 eV, dipole correction) relaxed up to 6 Å on each side of the interface, and the same atoms of each slab alone, for up to three pairs of endings. The values are those of the pair with the highest work of separation less the cost of its two cuts, which is the potential's less what the bare slabs gain in DFT. Band edges are those of the unstrained bulk crystals in HSE06, plus any spin–orbit shift from r²SCAN in VASP, lined up by the atoms' potentials in each slab's middle, and followed to the interface along any field there.", "check_against_measurements": {"summary": "The valence offsets were compared with published measurements on 103 pairs, whatever face was measured, and the conduction offsets on 40, many of them derived from measured gaps. They were 0.91 and 0.93 eV off (root mean square). Half of the valence offsets were within 0.38 eV, but 19 missed by over 1 eV, and the worst by 3.9 eV. Sorted afterwards, those with a face that is said to be made neutral by a partly filled plane, or with a warning of a field, did no better than predicting no change, and those with a gap of over 6 eV were about 1.2 eV off. The work and the dipole are unchecked. About a fifth of the library was added after this comparison: most of its magnets, ordered alloys and semimetals, every crystal of over 24 atoms, and those with Pr, Nd or a noble gas.", "properties": {"valence offset": {"bar": "missed, with a mean error in a change of 0.92 eV, against a bar of 0.35 and 1.76 for predicting no change", "least_change_taken_as_resolved": "0.95 eV"}, "conduction offset": {"bar": "missed, with a mean error in a change of 0.70 eV, against a bar of 0.35 and 1.42 for predicting no change", "least_change_taken_as_resolved": "0.95 eV"}}}, "known_limit": "Our DFT code often warns that a k-mesh, which is shifted off Γ, lacks the crystal's symmetry. For 107 bulk crystals with that warning, the HSE06 gaps were within 0.1 eV of VASP's. Its effect on the slabs is untested.", "warnings": ["Spin–orbit coupling may close or invert GeTe's gap, which these edges don't allow for, so they may be out by a few tenths of an eV.", "Nothing tests how far the two crystals would react in time, or whether this interface could be grown. Other faces, endings or oxygen contents can give very different values."], "caution": "Some of these results are doubtful; see the notes after them.", "substrate": {"formula": "SiGe", "space_group": "F-43m", "lattice_lengths_A": [5.53, 5.53, 5.53], "face": "(110)", "cells_in_the_ending": 1, "outer_planes_before_relaxing": "SiGe, SiGe at 2.0 Å", "on_the_relaxed_bare_face": "each element's outermost atom lies at a depth of 0.0 Å for Ge and 0.8 Å for Si", "hse06_gap_eV": 1.01, "r2scan_rvv10_gap_without_spin_orbit_coupling_eV": 0.72, "spin_orbit_coupling_included": true, "bare_ionisation_energy_eV": 5.14, "bare_electron_affinity_eV": 4.13}, "film": {"formula": "GeTe", "space_group": "Fm-3m", "lattice_lengths_A": [5.945, 5.945, 5.945], "face": "(100)", "cells_in_the_ending": 1, "outer_planes_before_relaxing": "GeTe, GeTe at 3.0 Å", "on_the_relaxed_bare_face": "each element's outermost atom lies at a depth of 0.0 Å for Te and 0.2 Å for Ge", "note": "The lattice lengths are the unstrained crystal's, and the bare levels the strained film's.", "hse06_gap_eV": 0.28, "r2scan_rvv10_gap_without_spin_orbit_coupling_eV": 0.12, "spin_orbit_coupling_included": true, "bare_ionisation_energy_eV": 4.36, "bare_electron_affinity_eV": 4.08}, "fit": "6 cells of GeTe(100) on 5 of SiGe(110), with [01-3] along [1-11], in 108.1 Å² and 226 atoms; the film is strained by +4.0% and −1.9% in the plane and +0.1% along its normal", "values": {"valence_offset_eV": 0.58, "conduction_offset_eV": -0.15, "work_of_separation_J_per_m2": 1.33, "shortest_distance_across_A": 2.39, "interface_dipole_eV": -0.2, "alignment": "between types I and II, as the two conduction edges are nearly level"}, "standard_errors": {}, "definitions": {"valence_offset_eV": "The film's valence edge less the substrate's.", "conduction_offset_eV": "The film's conduction edge less the substrate's.", "work_of_separation_J_per_m2": "The energy to part the interface into two relaxed slabs, with the film still strained.", "shortest_distance_across_A": "The shortest distance between an atom of the substrate and one of the film.", "interface_dipole_eV": "How far joining raises the film's levels against the substrate's, from where a common vacuum level puts them."}, "search": ["the learned potential PET-MAD, with D3's dispersion, relaxed 32 placings, and has a work of separation of 1.28 J/m² for this one", "SiGe ends, before relaxing and in one cell of its face, in SiGe, SiGe at 2.0 Å", "GeTe ends, before relaxing and in one cell of its face, in GeTe, GeTe at 3.0 Å", "the far face of SiGe, away from the interface, is capped with hydrogen, which the count of atoms includes"], "other_endings": [], "bonding": "shortest distance across 2.39 Å (Ge–Si, the film's atom first); contacts within 1.17 times their covalent radii and 0.7 Å of both atoms' shortest: Ge–Si 1.8 per nm² at 2.39–2.57 Å, Ge–Ge 2.8 per nm² at 2.45–2.58 Å, Te–Si 2.8 per nm² at 2.52–2.57 Å, Te–Ge 1.8 per nm² at 2.64–2.67 Å", "structure": {"cell_A": [[-7.821, 5.53, 0.0], [-3.911, -11.061, 0.0], [0.0, 0.0, 60.48]], "symbols": "Ge Si Ge Si Ge Si Ge Si Ge Si Ge Si Ge Si Ge Si Ge Si Ge Si Ge Si Ge Si H H Ge Si Ge Si Ge Si Ge Si Ge Si Ge Si Ge Si Ge Si Ge Si Ge Si Ge Si Ge Si H H Ge Si Ge Si Ge Si Ge Si Ge Si Ge Si Ge Si Ge Si Ge Si Ge Si Ge Si Ge Si H H Ge Si Ge Si Ge Si Ge Si Ge Si Ge Si Ge Si Ge Si Ge Si Ge Si Ge Si Ge Si H H Ge Si Ge Si Ge Si Ge Si Ge Si Ge Si Ge Si Ge Si Ge Si Ge Si Ge Si Ge Si H H Ge Te Ge Te Ge Te Ge Te Ge Te Ge Te Ge Te Ge Te Ge Te Ge Te Ge Te Ge Te Ge Te Ge Te Ge Te Ge Te Ge Te Ge Te Ge Te Ge Te Ge Te Ge Te Ge Te Ge Te Ge Te Ge Te Ge Te Ge Te Ge Te Ge Te Ge Te Ge Te Ge Te Ge Te Ge Te Ge Te Ge Te Ge Te Ge Te Ge Te Ge Te Ge Te Ge Te Ge Te Ge Te Ge Te Ge Te Ge Te", "substrate_atoms": 130, "positions_from_the_learned_potential_A": [[-5.86, -2.78, 8.2], [-3.9, -4.13, 8.18], [-7.81, -5.53, 10.12], [-5.86, -1.38, 10.12], [-5.86, -2.76, 12.07], [-7.82, -4.15, 12.07], [-7.82, -5.53, 14.02], [-5.87, -1.38, 14.02], [-5.87, -2.77, 15.98], [-7.82, -4.15, 15.98], [-7.82, -0.0, 17.94], [-5.87, -1.38, 17.94], [-5.87, -2.77, 19.89], [-7.82, -4.15, 19.89], [-7.82, -5.53, 21.85], [-5.87, -1.38, 21.85], [-5.87, -2.77, 23.8], [-7.82, -4.15, 23.8], [-7.82, -5.53, 25.75], [-5.86, -1.35, 25.72], [-5.88, -2.74, 27.64], [-7.85, -4.1, 27.68], [-7.91, -5.35, 29.7], [-5.82, -1.38, 29.59], [-5.86, -1.89, 6.94], [-3.9, -5.01, 6.97], [-5.86, 2.75, 8.2], [-3.9, 1.4, 8.18], [-7.81, 0.0, 10.12], [-9.77, -6.91, 10.12], [-5.86, 2.77, 12.07], [-7.82, 1.38, 12.07], [-7.82, -0.0, 14.02], [-5.87, 4.15, 14.02], [-5.87, 2.77, 15.98], [-7.82, 1.38, 15.98], [-7.82, 5.53, 17.94], [-5.87, 4.15, 17.94], [-5.87, 2.77, 19.89], [-7.82, 1.38, 19.89], [-7.82, -0.0, 21.85], [-5.87, 4.15, 21.85], [-5.87, 2.77, 23.8], [-7.82, 1.38, 23.8], [-7.83, -0.01, 25.73], [-9.77, -6.91, 25.76], [-5.81, 2.72, 27.67], [-7.81, 1.42, 27.62], [-7.75, 0.02, 29.5], [-9.72, -6.91, 29.57], [-5.86, 3.64, 6.94], [-3.9, 0.52, 6.97], [-1.95, -2.78, 8.2], [-7.81, 1.4, 8.18], [-3.9, -5.53, 10.12], [-1.95, -1.38, 10.12], [-1.95, -2.76, 12.07], [-3.91, -4.15, 12.07], [-3.91, -5.53, 14.02], [-1.96, -1.38, 14.02], [-1.96, -2.77, 15.98], [-3.91, -4.15, 15.98], [-3.91, -0.0, 17.94], [-1.96, -1.38, 17.94], [-1.96, -2.77, 19.89], [-3.91, -4.15, 19.89], [-3.91, -5.53, 21.85], [-1.96, -1.38, 21.85], [-1.96, -2.77, 23.8], [-3.91, -4.15, 23.8], [-3.93, -5.55, 25.74], [-1.95, -1.38, 25.77], [-1.96, -2.76, 27.73], [-3.92, -4.09, 27.63], [-3.95, -5.47, 29.56], [-1.95, -1.61, 29.84], [-1.95, -1.89, 6.94], [-7.81, 0.52, 6.97], [-5.86, -8.31, 8.2], [-3.9, -9.66, 8.18], [-3.9, 0.0, 10.12], [-5.86, -6.91, 10.12], [-5.86, -8.29, 12.07], [-3.91, 1.38, 12.07], [-3.91, -0.0, 14.02], [-5.87, -6.91, 14.02], [-5.87, -8.3, 15.98], [-3.91, 1.38, 15.98], [-7.82, -5.53, 17.94], [-5.87, -6.91, 17.94], [-5.87, -8.3, 19.89], [-3.91, 1.38, 19.89], [-3.91, -0.0, 21.85], [-5.87, -6.91, 21.85], [-5.87, -8.3, 23.8], [-3.91, 1.38, 23.8], [-3.89, 0.01, 25.78], [-5.88, -6.94, 25.78], [-5.9, -8.32, 27.77], [-3.89, 1.29, 27.83], [-3.81, -0.05, 29.86], [-5.96, -6.75, 29.59], [-5.86, -7.42, 6.94], [-3.9, -10.54, 6.97], [-9.77, -2.78, 8.2], [-7.81, -4.13, 8.18], [-11.72, -5.53, 10.12], [-9.77, -1.38, 10.12], [-9.77, -2.76, 12.07], [-3.91, -9.68, 12.07], [0.0, 0.0, 14.02], [-9.78, -1.38, 14.02], [-9.78, -2.77, 15.98], [-3.91, -9.68, 15.98], [-3.91, -5.53, 17.94], [-9.78, -1.38, 17.94], [-9.78, -2.77, 19.89], [-3.91, -9.68, 19.89], [0.0, 0.0, 21.85], [-9.78, -1.38, 21.85], [-9.78, -2.77, 23.8], [-3.91, -9.68, 23.8], [-3.91, -11.05, 25.8], [-9.8, -1.38, 25.75], [-9.82, -2.78, 27.69], [-3.95, -9.7, 27.82], [-7.87, 5.36, 29.69], [-9.77, -1.24, 29.51], [-9.77, -1.89, 6.94], [-7.81, -5.01, 6.97], [-8.97, -6.24, 53.37], [-6.37, -7.21, 53.54], [-6.09, -7.18, 50.7], [-9.29, -6.28, 50.6], [-9.15, -6.27, 47.55], [-6.21, -7.19, 47.55], [-6.21, -7.19, 44.58], [-9.15, -6.27, 44.58], [-9.15, -6.27, 41.6], [-6.21, -7.19, 41.6], [-6.21, -7.19, 38.63], [-9.15, -6.27, 38.63], [-9.42, -6.29, 35.81], [-6.17, -7.18, 35.73], [-3.97, -8.39, 33.05], [-6.2, -7.46, 31.99], [-7.01, -0.71, 53.37], [-4.42, -1.68, 53.54], [-4.14, -1.65, 50.7], [-7.33, -0.75, 50.6], [-7.19, -0.74, 47.55], [-4.26, -1.66, 47.55], [-4.26, -1.66, 44.58], [-7.19, -0.74, 44.58], [-7.19, -0.74, 41.6], [-4.26, -1.66, 41.6], [-4.26, -1.66, 38.63], [-7.19, -0.74, 38.63], [-7.47, -0.76, 35.8], [-4.15, -1.68, 35.71], [-1.86, -2.62, 32.18], [-6.28, -0.58, 33.09], [-1.15, -2.55, 53.37], [-6.37, 2.01, 53.54], [-6.09, 2.04, 50.7], [-1.47, -2.6, 50.6], [-1.33, -2.58, 47.55], [-6.21, 2.03, 47.55], [-6.21, 2.03, 44.58], [-1.33, -2.58, 44.58], [-1.33, -2.58, 41.6], [-6.21, 2.03, 41.6], [-6.21, 2.03, 38.63], [-1.33, -2.58, 38.63], [-1.58, -2.64, 35.69], [-6.14, 2.02, 35.71], [-3.75, 1.03, 32.22], [-5.79, 2.87, 31.8], [-3.1, 1.14, 53.37], [-0.51, 0.16, 53.54], [-4.14, -10.87, 50.7], [-3.42, 1.09, 50.6], [-3.28, 1.11, 47.55], [-0.35, 0.19, 47.55], [-0.35, 0.19, 44.58], [-3.28, 1.11, 44.58], [-3.28, 1.11, 41.6], [-0.35, 0.19, 41.6], [-0.35, 0.19, 38.63], [-3.28, 1.11, 38.63], [-3.54, 1.06, 35.74], [-0.29, 0.2, 35.77], [-8.04, -4.42, 32.09], [-4.11, -10.85, 32.29], [-3.1, -8.08, 53.37], [-8.33, -3.52, 53.54], [-8.05, -3.49, 50.7], [-3.42, -8.13, 50.6], [-3.28, -8.11, 47.55], [-8.17, -3.5, 47.55], [-8.17, -3.5, 44.58], [-3.28, -8.11, 44.58], [-3.28, -8.11, 41.6], [-8.17, -3.5, 41.6], [-8.17, -3.5, 38.63], [-3.28, -8.11, 38.63], [-3.6, -8.12, 35.63], [-8.09, -3.47, 35.68], [-6.21, -2.76, 31.51], [-9.55, -2.08, 31.89], [-5.06, -4.39, 53.37], [-2.46, -5.37, 53.54], [-2.18, -5.34, 50.7], [-5.38, -4.44, 50.6], [-5.24, -4.42, 47.55], [-2.3, -5.35, 47.55], [-2.3, -5.35, 44.58], [-5.24, -4.42, 44.58], [-5.24, -4.42, 41.6], [-2.3, -5.35, 41.6], [-2.3, -5.35, 38.63], [-5.24, -4.42, 38.63], [-5.51, -4.45, 35.81], [-2.22, -5.37, 35.61], [-7.84, 1.17, 31.66], [-4.0, -4.27, 31.93]], "relaxed_positions_A": [[-5.86, -2.78, 8.2], [-3.9, -4.13, 8.18], [-7.81, -5.53, 10.12], [-5.86, -1.38, 10.12], [-5.86, -2.76, 12.07], [-7.82, -4.15, 12.07], [-7.82, -5.53, 14.02], [-5.87, -1.38, 14.02], [-5.87, -2.77, 15.98], [-7.82, -4.15, 15.98], [-7.82, 0.0, 17.94], [-5.87, -1.38, 17.94], [-5.87, -2.77, 19.89], [-7.82, -4.15, 19.89], [-7.82, -5.53, 21.85], [-5.87, -1.38, 21.85], [-5.87, -2.77, 23.8], [-7.82, -4.15, 23.8], [-7.82, -5.53, 25.75], [-5.85, -1.36, 25.72], [-5.87, -2.75, 27.64], [-7.84, -4.11, 27.68], [-7.88, -5.36, 29.69], [-5.81, -1.39, 29.58], [-5.86, -1.89, 6.94], [-3.9, -5.01, 6.97], [-5.86, 2.75, 8.2], [-3.9, 1.4, 8.18], [-7.81, 0.0, 10.12], [-9.77, -6.91, 10.12], [-5.86, 2.77, 12.07], [-7.82, 1.38, 12.07], [-7.82, 0.0, 14.02], [-5.87, 4.15, 14.02], [-5.87, 2.77, 15.98], [-7.82, 1.38, 15.98], [-7.82, 5.53, 17.94], [-5.87, 4.15, 17.94], [-5.87, 2.77, 19.89], [-7.82, 1.38, 19.89], [-7.82, 0.0, 21.85], [-5.87, 4.15, 21.85], [-5.87, 2.77, 23.8], [-7.82, 1.38, 23.8], [-7.82, -0.01, 25.73], [-9.76, -6.92, 25.76], [-5.81, 2.72, 27.69], [-7.8, 1.42, 27.63], [-7.73, 0.02, 29.52], [-9.72, -6.9, 29.57], [-5.86, 3.64, 6.94], [-3.9, 0.52, 6.97], [-1.95, -2.78, 8.2], [-7.81, 1.4, 8.18], [-3.9, -5.53, 10.12], [-1.95, -1.38, 10.12], [-1.95, -2.76, 12.07], [-3.91, -4.15, 12.07], [-3.91, -5.53, 14.02], [-1.96, -1.38, 14.02], [-1.96, -2.77, 15.98], [-3.91, -4.15, 15.98], [-3.91, 0.0, 17.94], [-1.96, -1.38, 17.94], [-1.96, -2.77, 19.89], [-3.91, -4.15, 19.89], [-3.91, -5.53, 21.85], [-1.96, -1.38, 21.85], [-1.96, -2.77, 23.8], [-3.91, -4.15, 23.8], [-3.93, -5.55, 25.74], [-1.95, -1.38, 25.77], [-1.95, -2.76, 27.73], [-3.91, -4.1, 27.63], [-3.94, -5.47, 29.56], [-1.94, -1.59, 29.82], [-1.95, -1.89, 6.94], [-7.81, 0.52, 6.97], [-5.86, -8.31, 8.2], [-3.9, -9.66, 8.18], [-3.9, 0.0, 10.12], [-5.86, -6.91, 10.12], [-5.86, -8.29, 12.07], [-3.91, 1.38, 12.07], [-3.91, 0.0, 14.02], [-5.87, -6.91, 14.02], [-5.87, -8.3, 15.98], [-3.91, 1.38, 15.98], [-7.82, -5.53, 17.94], [-5.87, -6.91, 17.94], [-5.87, -8.3, 19.89], [-3.91, 1.38, 19.89], [-3.91, 0.0, 21.85], [-5.87, -6.91, 21.85], [-5.87, -8.3, 23.8], [-3.91, 1.38, 23.8], [-3.89, 0.01, 25.78], [-5.88, -6.93, 25.78], [-5.89, -8.31, 27.76], [-3.88, 1.29, 27.81], [-3.82, -0.05, 29.84], [-5.94, -6.76, 29.59], [-5.86, -7.42, 6.94], [-3.9, -10.54, 6.97], [-9.77, -2.78, 8.2], [-7.81, -4.13, 8.18], [-11.72, -5.53, 10.12], [-9.77, -1.38, 10.12], [-9.77, -2.76, 12.07], [-3.91, -9.68, 12.07], [0.0, 0.0, 14.02], [-9.78, -1.38, 14.02], [-9.78, -2.77, 15.98], [-3.91, -9.68, 15.98], [-3.91, -5.53, 17.94], [-9.78, -1.38, 17.94], [-9.78, -2.77, 19.89], [-3.91, -9.68, 19.89], [0.0, 0.0, 21.85], [-9.78, -1.38, 21.85], [-9.78, -2.77, 23.8], [-3.91, -9.68, 23.8], [-3.91, -11.06, 25.79], [-9.79, -1.38, 25.75], [-9.81, -2.77, 27.7], [-3.94, -9.69, 27.8], [-7.86, 5.38, 29.68], [-9.75, -1.25, 29.54], [-9.77, -1.89, 6.94], [-7.81, -5.01, 6.97], [-8.97, -6.24, 53.4], [-6.38, -7.21, 53.56], [-6.1, -7.18, 50.73], [-9.29, -6.28, 50.63], [-9.15, -6.27, 47.58], [-6.22, -7.19, 47.58], [-6.22, -7.19, 44.61], [-9.15, -6.27, 44.61], [-9.15, -6.27, 41.63], [-6.22, -7.19, 41.63], [-6.22, -7.19, 38.65], [-9.15, -6.27, 38.65], [-9.44, -6.28, 35.84], [-6.22, -7.19, 35.74], [-3.97, -8.4, 33.11], [-6.21, -7.46, 32.0], [-7.02, -0.71, 53.4], [-4.42, -1.68, 53.56], [-4.14, -1.65, 50.73], [-7.34, -0.75, 50.63], [-7.2, -0.74, 47.58], [-4.26, -1.66, 47.58], [-4.26, -1.66, 44.61], [-7.2, -0.74, 44.61], [-7.2, -0.74, 41.63], [-4.26, -1.66, 41.63], [-4.26, -1.66, 38.65], [-7.2, -0.74, 38.65], [-7.52, -0.76, 35.83], [-4.18, -1.69, 35.7], [-1.83, -2.59, 32.18], [-6.27, -0.56, 33.1], [-1.15, -2.55, 53.4], [-6.38, 2.01, 53.56], [-6.1, 2.04, 50.73], [-1.47, -2.59, 50.63], [-1.33, -2.58, 47.58], [-6.22, 2.03, 47.58], [-6.22, 2.03, 44.61], [-1.33, -2.58, 44.61], [-1.33, -2.58, 41.63], [-6.22, 2.03, 41.63], [-6.22, 2.03, 38.65], [-1.33, -2.58, 38.65], [-1.59, -2.62, 35.75], [-6.16, 2.02, 35.72], [-3.75, 1.02, 32.19], [-5.76, 2.92, 31.82], [-3.11, 1.14, 53.4], [-0.51, 0.16, 53.56], [-4.14, -10.87, 50.73], [-3.43, 1.09, 50.63], [-3.29, 1.11, 47.58], [-0.35, 0.19, 47.58], [-0.35, 0.19, 44.61], [-3.29, 1.11, 44.61], [-3.29, 1.11, 41.63], [-0.35, 0.19, 41.63], [-0.35, 0.19, 38.65], [-3.29, 1.11, 38.65], [-3.55, 1.07, 35.8], [-0.34, 0.15, 35.77], [-8.02, -4.43, 32.08], [-4.14, -10.85, 32.29], [-3.11, -8.08, 53.4], [-8.34, -3.52, 53.56], [-8.05, -3.49, 50.73], [-3.43, -8.12, 50.63], [-3.29, -8.11, 47.58], [-8.17, -3.5, 47.58], [-8.17, -3.5, 44.61], [-3.29, -8.11, 44.61], [-3.29, -8.11, 41.63], [-8.17, -3.5, 41.63], [-8.17, -3.5, 38.65], [-3.29, -8.11, 38.65], [-3.61, -8.11, 35.71], [-8.14, -3.51, 35.68], [-6.22, -2.75, 31.5], [-9.54, -2.09, 31.92], [-5.06, -4.39, 53.4], [-2.47, -5.37, 53.56], [-2.19, -5.34, 50.73], [-5.38, -4.44, 50.63], [-5.24, -4.42, 47.58], [-2.31, -5.34, 47.58], [-2.31, -5.34, 44.61], [-5.24, -4.42, 44.61], [-5.24, -4.42, 41.63], [-2.31, -5.34, 41.63], [-2.31, -5.34, 38.65], [-5.24, -4.42, 38.65], [-5.52, -4.44, 35.84], [-2.29, -5.37, 35.61], [-7.8, 1.19, 31.66], [-4.0, -4.26, 31.95]], "largest_force_eV_per_A": 0.016}, "notes_on_the_results": {"warnings": ["Alone, the slab of SiGe has states deep in its gap, as a face that isn't fully reconstructed does. Its bare levels, the dipole and the work may therefore be far from a real surface's, and so may the line-up where the crystals hardly bond.", "The joined cell has rearranged, moving an atom of Ge in GeTe by 4.2 Å, and another search could end elsewhere.", "The crystals have begun to react or mix, and the values include that. These atoms have lost at least half of their shortest bonds to their own crystal, and are bonded to the other: 1 Ge of GeTe (from Te to Si), 1 Te of GeTe (from Ge to Si) and 1 Te of GeTe (from Ge to Ge)."]}, "run_times": ["structure search with the learned potential PET-MAD and D3 (226 atoms): 397 s on 16 vCPUs (Intel Xeon).", "r²SCAN+rVV10 potentials and edges of a bulk crystal in our DFT code, 2 runs (2 atoms): 3 s each on 16 vCPUs (AMD EPYC).", "HSE06 band edges of a bulk crystal in our DFT code, 2 runs (2 atoms): 4 to 5 s each on 16 vCPUs (AMD EPYC).", "r²SCAN+rVV10 relaxation of a slab in our DFT code, 3 runs (96 to 226 atoms): 127 to 1,068 s each on 16 vCPUs (AMD EPYC).", "r²SCAN+rVV10 single point of a slab in our DFT code, 3 runs (96 to 226 atoms): 50 to 372 s each on 16 vCPUs (AMD EPYC)."]}